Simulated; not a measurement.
{"formula": "Sc2Pt9Ge", "space_group": "P4/mmm", "property": "orbital make-up of the electronic states", "method": {"name": "r²SCAN, with Löwdin's projections of the states", "program": "our DFT code", "known_error": "In our tests on 61 crystals, our DFT code and VASP agreed within 0.05 eV on a centre and 1 point on a share nine times in ten, but another choice of orbitals often changes a share by 10 to 60% of itself, and typically moves a centre by 0.1 eV, or by 0.3 for an early metal's d and 0.7 for a metal's p."}, "notes": ["Our DFT code projects the states on free atoms' orbitals, made orthogonal by Löwdin's method, and our own script averages over energy, so counts and shares are approximate.", "A shell's centre is the mean energy of the middle 80% of its filled states, over all its element's atoms, and its marks are the means around their 10% and 90% points. Its count includes its share of the bonds, so a formally empty shell has one too.", "Energies are from the Fermi level, and states are counted down to −12 eV, or −17 for Sc 3d, Ge 4s and Ge 4p. A shell may have gaps between its marks, so its centre is a mean and needn't be a level. Weight in a distant band can pull a mark far out, and the centre too.", "Densities of states are of both spins, and are converged to about 5%, except beside narrow peaks and in dips. Those at the Fermi level are averaged over about 0.1 eV, so beside a steep edge they take in its tail.", "The rest of the states lies in shells that aren't named, such as most elements' outer s, or in no orbital, as between the atoms. Most metals' empty p shells aren't projected on, so their neighbours' counts and shares take in part of that weight.", "The d shell of Sc is wide enough to take in part of the neighbours' states, so its weight in the filled states and at the Fermi level can be too high.", "These states are calculated without spin–orbit coupling, which would split Pt 5d."], "values": {"filled_shells": {"Sc 3d": {"electrons_per_atom": 1.8, "centre_eV": -3.26, "lower_mark_eV": -5.9, "upper_mark_eV": -0.8}, "Pt 5d": {"electrons_per_atom": 9.0, "centre_eV": -3.48, "lower_mark_eV": -5.8, "upper_mark_eV": -1.2}, "Ge 4s": {"electrons_per_atom": 1.6, "centre_eV": -8.94, "lower_mark_eV": -11.5, "upper_mark_eV": -1.5}, "Ge 4p": {"electrons_per_atom": 2.6, "centre_eV": -5.42, "lower_mark_eV": -7.7, "upper_mark_eV": -1.7}}, "states_at_the_fermi_level_per_eV_per_atom": 0.56, "mean_states_per_eV_per_atom_in_ranges_from_the_fermi_level": {"−1.5 to 0 eV": 0.7, "−0.3 to 0 eV": 0.68, "0 to 0.3 eV": 0.44, "0 to 1.5 eV": 0.35}, "shares_at_the_fermi_level_percent": {"Pt 5d": 85, "Sc 3d": 4, "Ge 4p": 2, "the rest": 9}, "states_at_the_fermi_level_per_eV_per_atom_of_its_element": {"Sc 3d": 0.14, "Pt 5d": 0.64, "Ge 4s": 0.013, "Ge 4p": 0.12}}, "structure": {"cell": {"a": 3.963, "c": 11.893}, "sites": [["Sc", "2g", 0, 0, 0.3332], ["Pt", "1c", 0.5, 0.5, 0], ["Pt", "2e", 0, 0.5, 0.5], ["Pt", "2h", 0.5, 0.5, 0.3309], ["Pt", "4i", 0, 0.5, 0.1639], ["Ge", "1a", 0, 0, 0]], "relaxed_in": "r²SCAN", "starting_structure": "a guess, made by putting other elements into a known structure and scaling its cell"}, "ground_state": {"method": "r²SCAN", "program": "our DFT code", "energy_above_hull_meV_per_atom": 58, "magnetic_order": "none"}, "notes_on_the_results": {"notes": ["Within 1.5 eV of the Fermi level the density of states, per eV and atom and averaged over about 0.1 eV, is highest (1.14) at the lower end of that range. Within 1.5 eV of the Fermi level it is lowest (0.096) at +0.65 eV."]}, "run_times": {"this_property": ["Our DFT code, r²SCAN single point with density of states (12 atoms, 243 k-points, 1,734-point k-mesh for the density of states): 32 s on 16 vCPUs (Intel Xeon)."]}}